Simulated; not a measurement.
{"series": "Wet etching by F⁻ with NH₄⁺, with 3 further water molecules: Si–NHSiH₃, with NH₂ or OSiH₃ on the centre", "what_changes": "the number of OSiH₃ groups on the centre", "about": "These values are gathered from the members' own records, and the series may have further members that aren't given here. A pair of members is compared in the methods that have both. The methods disagree on it if two put it in opposite orders, each by more than any stated margin, and it's otherwise too close to tell if one is within that margin. Signs are counted likewise. A percentage is null where the mean size is within the margin. Agreement between methods doesn't show that they're right.", "quantities": [{"quantity": "the free-energy barrier at 25 °C, in kJ/mol, as the largest rise from the separate reactants, their complex or an intermediate", "methods_and_checks": ["Each cluster is a free molecule, whose name gives the bond that breaks after a dash, or as atoms 1 and 2 of its SMILES, and one step's rate isn't a film's etch rate. The functionals' values are def2-TZVPD single points by PySCF 2.15.1, in SMD water unless another continuum is named, on B3LYP-D4's structures, which a learned potential proposed, and with B3LYP-D4's vibrations. Any CCSD(T) is Psi4 1.11's DLPNO, with MP2's correction to the basis limit and ωB97M-V's solvation. The separate reactants are the cluster alone, and the etchant with its waters, each at 1 mol/L but for water, which is pure. Every method's barrier is along the path whose top is the lowest found by ωB97M-V, though it may start from a minimum beside that path, and every method's highest free energy is on that same path, which needn't be the lowest by the other methods. These calculations missed their check against measurements. ωB97M-V's barriers are 13 kJ/mol (17%) off on average for molecules in water, and order 49 of 53 clearly different pairs rightly, but its differences are about as far off as the measured ones are large. Against films' etch rates it's 27 kJ/mol (30%) off for Si, Ge and their compounds, and 44 (54%) too low for metals' oxides. It orders only 24 of 35 clear pairs of films rightly, and wrongly makes nitride faster than silica in dilute HF, and Ge slower than Si in H₂O₂.", "The etchant's parts start together, and the cost of bringing them together from a dilute bath is left out."], "members": [{"member": "Si(NH₂)₃–NHSiH₃", "note": "Associative. Its zero leaves out the coming together of F⁻ and NH₄⁺ from a dilute bath, whose free energy is −6 kJ/mol by ωB97M-V at 1 mol/L, from three waters round each.", "ωB97M-V": 68.6, "PBE0-D3(BJ)": 61.0, "r²SCAN-D4": 58.1, "LC-ωPBE-D3(BJ)": 71.9, "ωB97M-V in C-PCM": 66.2}, {"member": "Si(OSiH₃)(NH₂)₂–NHSiH₃", "note": "Associative. Its zero leaves out the coming together of F⁻ and NH₄⁺ from a dilute bath, whose free energy is −6 kJ/mol by ωB97M-V at 1 mol/L, from three waters round each.", "ωB97M-V": 57.4, "PBE0-D3(BJ)": 53.6, "r²SCAN-D4": 50.5, "LC-ωPBE-D3(BJ)": 58.9, "ωB97M-V in C-PCM": 60.7}, {"member": "Si(OSiH₃)₂(NH₂)–NHSiH₃", "note": "Associative. Its zero leaves out the coming together of F⁻ and NH₄⁺ from a dilute bath, whose free energy is −6 kJ/mol by ωB97M-V at 1 mol/L, from three waters round each.", "ωB97M-V": 49.9, "PBE0-D3(BJ)": 57.1, "r²SCAN-D4": 49.2, "LC-ωPBE-D3(BJ)": 59.6, "ωB97M-V in C-PCM": 46.0}, {"member": "Si(OSiH₃)₃–NHSiH₃", "note": "Associative. Its zero leaves out the coming together of F⁻ and NH₄⁺ from a dilute bath, whose free energy is −6 kJ/mol by ωB97M-V at 1 mol/L, from three waters round each.", "ωB97M-V": 63.0, "PBE0-D3(BJ)": 63.7, "r²SCAN-D4": 58.8, "LC-ωPBE-D3(BJ)": 66.3, "ωB97M-V in C-PCM": 63.6}], "agreement": {"margin": 4.0, "all methods": {"on_each_member's_sign": {"agree": 4, "disagree": 0}, "on_each_pair's_order": {"agree": 2, "disagree": 0, "too_close_to_tell": 4}}, "PBE0-D3(BJ) against ωB97M-V": {"on_each_member's_sign": {"agree": 4, "disagree": 0}, "on_each_pair's_order": {"agree": 3, "disagree": 0, "too_close_to_tell": 3}, "mean_difference": -0.875, "mean_absolute_difference_as_percent_of_the_mean_size": 8.1, "mean_absolute_difference_in_changes_between_members_as_percent_of_their_mean_size": 79.3}, "r²SCAN-D4 against ωB97M-V": {"on_each_member's_sign": {"agree": 4, "disagree": 0}, "on_each_pair's_order": {"agree": 4, "disagree": 0, "too_close_to_tell": 2}, "mean_difference": -5.57, "mean_absolute_difference_as_percent_of_the_mean_size": 9.3, "mean_absolute_difference_in_changes_between_members_as_percent_of_their_mean_size": 52.0}, "LC-ωPBE-D3(BJ) against ωB97M-V": {"on_each_member's_sign": {"agree": 4, "disagree": 0}, "on_each_pair's_order": {"agree": 5, "disagree": 0, "too_close_to_tell": 1}, "mean_difference": 4.45, "mean_absolute_difference_as_percent_of_the_mean_size": 7.5, "mean_absolute_difference_in_changes_between_members_as_percent_of_their_mean_size": 39.9}, "ωB97M-V in C-PCM against ωB97M-V": {"on_each_member's_sign": {"agree": 4, "disagree": 0}, "on_each_pair's_order": {"agree": 4, "disagree": 0, "too_close_to_tell": 2}, "mean_difference": -0.6, "mean_absolute_difference_as_percent_of_the_mean_size": 4.3, "mean_absolute_difference_in_changes_between_members_as_percent_of_their_mean_size": 39.9}}}, {"quantity": "the path's highest free energy above the separate reactants at 25 °C, in kJ/mol", "methods_and_checks": ["Each cluster is a free molecule, whose name gives the bond that breaks after a dash, or as atoms 1 and 2 of its SMILES, and one step's rate isn't a film's etch rate. The functionals' values are def2-TZVPD single points by PySCF 2.15.1, in SMD water unless another continuum is named, on B3LYP-D4's structures, which a learned potential proposed, and with B3LYP-D4's vibrations. Any CCSD(T) is Psi4 1.11's DLPNO, with MP2's correction to the basis limit and ωB97M-V's solvation. The separate reactants are the cluster alone, and the etchant with its waters, each at 1 mol/L but for water, which is pure. Every method's barrier is along the path whose top is the lowest found by ωB97M-V, though it may start from a minimum beside that path, and every method's highest free energy is on that same path, which needn't be the lowest by the other methods. These calculations missed their check against measurements. ωB97M-V's barriers are 13 kJ/mol (17%) off on average for molecules in water, and order 49 of 53 clearly different pairs rightly, but its differences are about as far off as the measured ones are large. Against films' etch rates it's 27 kJ/mol (30%) off for Si, Ge and their compounds, and 44 (54%) too low for metals' oxides. It orders only 24 of 35 clear pairs of films rightly, and wrongly makes nitride faster than silica in dilute HF, and Ge slower than Si in H₂O₂.", "The etchant's parts start together, and the cost of bringing them together from a dilute bath is left out."], "members": [{"member": "Si(NH₂)₃–NHSiH₃", "ωB97M-V": 68.6, "PBE0-D3(BJ)": 61.0, "r²SCAN-D4": 58.1, "LC-ωPBE-D3(BJ)": 71.9, "ωB97M-V in C-PCM": 66.1}, {"member": "Si(OSiH₃)(NH₂)₂–NHSiH₃", "ωB97M-V": 57.4, "PBE0-D3(BJ)": 53.6, "r²SCAN-D4": 50.5, "LC-ωPBE-D3(BJ)": 58.9, "ωB97M-V in C-PCM": 59.4}, {"member": "Si(OSiH₃)₂(NH₂)–NHSiH₃", "ωB97M-V": 49.9, "PBE0-D3(BJ)": 57.1, "r²SCAN-D4": 49.2, "LC-ωPBE-D3(BJ)": 59.6, "ωB97M-V in C-PCM": 46.0}, {"member": "Si(OSiH₃)₃–NHSiH₃", "ωB97M-V": 63.0, "PBE0-D3(BJ)": 63.7, "r²SCAN-D4": 58.8, "LC-ωPBE-D3(BJ)": 66.3, "ωB97M-V in C-PCM": 63.6}], "agreement": {"margin": 4.0, "all methods": {"on_each_member's_sign": {"agree": 4, "disagree": 0}, "on_each_pair's_order": {"agree": 3, "disagree": 0, "too_close_to_tell": 3}}, "PBE0-D3(BJ) against ωB97M-V": {"on_each_member's_sign": {"agree": 4, "disagree": 0}, "on_each_pair's_order": {"agree": 3, "disagree": 0, "too_close_to_tell": 3}, "mean_difference": -0.875, "mean_absolute_difference_as_percent_of_the_mean_size": 8.1, "mean_absolute_difference_in_changes_between_members_as_percent_of_their_mean_size": 79.3}, "r²SCAN-D4 against ωB97M-V": {"on_each_member's_sign": {"agree": 4, "disagree": 0}, "on_each_pair's_order": {"agree": 4, "disagree": 0, "too_close_to_tell": 2}, "mean_difference": -5.57, "mean_absolute_difference_as_percent_of_the_mean_size": 9.3, "mean_absolute_difference_in_changes_between_members_as_percent_of_their_mean_size": 52.0}, "LC-ωPBE-D3(BJ) against ωB97M-V": {"on_each_member's_sign": {"agree": 4, "disagree": 0}, "on_each_pair's_order": {"agree": 5, "disagree": 0, "too_close_to_tell": 1}, "mean_difference": 4.45, "mean_absolute_difference_as_percent_of_the_mean_size": 7.5, "mean_absolute_difference_in_changes_between_members_as_percent_of_their_mean_size": 39.9}, "ωB97M-V in C-PCM against ωB97M-V": {"on_each_member's_sign": {"agree": 4, "disagree": 0}, "on_each_pair's_order": {"agree": 5, "disagree": 0, "too_close_to_tell": 1}, "mean_difference": -0.95, "mean_absolute_difference_as_percent_of_the_mean_size": 3.8, "mean_absolute_difference_in_changes_between_members_as_percent_of_their_mean_size": 33.7}}}]}